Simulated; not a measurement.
{"material": "amorphous Ge₁₃Si₅Te₇₂.₂Se₉.₈", "family": "chalcogenide glasses", "design": {"Ge": 13, "As": 0, "Sb": 0, "Si": 5, "Ga": 0, "chalcogens": {"Te": 88, "Se": 12}}, "nominal_atomic_percent": {"Ge": 13, "Si": 5, "Te": 72.16, "Se": 9.84}, "method": "One small cell of this glass, which a learned potential quenched from the melt. r²SCAN-D3 in the DFT code relaxed the atoms without spin, in a cell whose volume the potential had set, and HSE06 was run on the result. A gap lies between a cell's highest filled and lowest empty levels at Γ. The gap without tail states leaves about four orbitals per hundred atoms out of each band. The formation energy is from the elements' crystals, with no correction. The quench is many orders of magnitude faster than any real melt's, and the glass has no hydrogen or pores, so a deposited film may be denser or lighter. This composition may crystallise or unmix when it is really melted. In tests r²SCAN-D3 lowered the potential's resting cells by 20 to 75 meV/atom, so the potential's structures are approximate.", "check_against_measurements": "None of these values has been checked against measurements.", "atoms_in_the_cell": {"Ge": 11, "Se": 8, "Si": 4, "Te": 59}, "shows_crystalline_order": false, "formation_energy_ev_per_atom": 0.038, "r2scan_gap_ev": 0.305, "r2scan_gap_without_tail_states_ev": 0.935, "hse06_gap_ev": 0.449, "hse06_gap_without_tail_states_ev": 1.278, "relaxation": {"converged": true, "steps": 21, "energy_change_ev": -3.614, "largest_force_left_ev_per_angstrom": 0.049}, "structure_from_the_learned_potential": {"cubic_cell_side_angstrom": 14.298, "positions_angstrom": {"Ge": [[1.643, 4.016, 1.942], [3.78, 5.357, 2.154], [14.223, 10.045, 3.634], [5.401, 10.035, 7.846], [3.612, 6.449, 6.702], [10.769, 10.034, 2.016], [14.191, 7.719, 11.715], [2.017, 2.946, 5.77], [7.966, 12.191, 2.643], [1.38, 9.713, 8.842], [13.143, 12.246, 8.941]], "Se": [[1.225, 12.078, 9.233], [13.614, 8.752, 8.023], [11.434, 7.79, 2.499], [1.853, 8.867, 2.834], [9.252, 10.541, 3.776], [6.334, 13.612, 9.955], [14.16, 5.647, 2.011], [6.846, 13.321, 4.446]], "Si": [[0.99, 7.485, 1.21], [12.624, 8.597, 10.072], [8.672, 1.736, 1.675], [8.416, 13.832, 9.136]], "Te": [[12.983, 13.78, 13.313], [5.336, 5.685, 4.795], [12.552, 12.09, 6.222], [13.997, 1.22, 11.394], [5.236, 12.643, 7.544], [8.72, 5.297, 3.372], [9.803, 13.774, 1.617], [9.832, 10.076, 13.873], [10.871, 4.584, 9.617], [1.185, 1.992, 3.526], [2.367, 11.45, 13.215], [10.411, 7.348, 9.866], [3.13, 6.888, 0.018], [6.164, 11.15, 1.064], [4.53, 2.475, 6.286], [0.878, 11.812, 5.305], [1.965, 12.716, 1.317], [8.453, 10.22, 10.265], [8.209, 2.076, 13.492], [1.324, 5.476, 5.908], [6.536, 2.226, 2.988], [9.576, 0.255, 5.403], [10.012, 14.216, 11.058], [10.501, 3.3, 2.579], [4.383, 5.615, 9.045], [13.163, 4.643, 8.049], [1.341, 2.517, 14.078], [12.172, 0.514, 9.307], [12.892, 11.568, 1.957], [5.465, 3.758, 0.921], [2.292, 8.432, 10.943], [0.948, 1.368, 7.595], [11.847, 4.017, 5.651], [3.088, 9.12, 6.795], [6.999, 5.318, 8.181], [13.775, 8.877, 14.02], [4.456, 12.307, 4.76], [13.005, 1.347, 1.027], [9.309, 5.939, 13.772], [3.05, 13.652, 11.692], [1.416, 4.441, 10.42], [3.292, 3.613, 12.334], [9.749, 5.887, 5.852], [7.098, 5.893, 12.144], [7.325, 8.812, 6.526], [4.385, 14.079, 1.465], [5.972, 8.326, 4.188], [12.335, 0.688, 5.724], [5.747, 9.555, 10.377], [12.588, 8.308, 4.722], [13.71, 5.209, 12.175], [8.527, 1.581, 7.612], [5.242, 0.258, 13.157], [12.115, 10.89, 11.01], [9.205, 11.699, 7.988], [7.527, 8.802, 0.376], [7.546, 3.731, 10.426], [3.519, 1.387, 8.674], [10.588, 3.539, 13.163]]}}, "structure_relaxed_by_dft": {"cubic_cell_side_angstrom": 14.298, "positions_angstrom": {"Ge": [[1.849, 4.003, 1.563], [3.895, 5.496, 2.075], [13.976, 9.58, 3.753], [5.271, 10.077, 8.013], [3.589, 6.268, 6.914], [10.535, 9.827, 2.166], [14.096, 7.642, 11.619], [2.157, 2.933, 5.405], [7.661, 12.133, 2.873], [1.447, 9.48, 8.69], [13.073, 12.117, 8.82]], "Se": [[1.138, 11.853, 9.134], [13.7, 8.505, 7.96], [11.287, 7.577, 2.505], [1.674, 8.767, 2.676], [8.997, 10.402, 3.903], [6.59, 0.794, 10.314], [14.22, 5.476, 1.615], [6.814, 13.53, 4.63]], "Si": [[0.983, 7.403, 0.966], [12.577, 8.506, 9.947], [8.843, 1.71, 1.687], [8.485, 0.26, 9.293]], "Te": [[13.014, 13.738, 13.55], [5.52, 5.637, 5.267], [12.429, 11.896, 6.236], [14.11, 1.259, 11.754], [4.653, 12.632, 7.893], [8.563, 5.107, 3.625], [9.655, 13.624, 1.952], [9.448, 9.808, 14.094], [10.584, 4.778, 9.181], [1.11, 2.045, 3.208], [2.77, 11.188, 13.303], [10.298, 7.526, 9.492], [3.203, 6.946, 14.158], [5.78, 11.181, 1.317], [4.771, 2.566, 5.838], [0.695, 11.343, 5.422], [1.945, 12.74, 1.093], [8.264, 10.565, 10.135], [8.483, 2.086, 13.493], [1.372, 5.425, 5.872], [6.54, 2.164, 2.657], [9.851, 0.339, 5.514], [10.3, 0.269, 11.1], [10.62, 3.382, 2.41], [4.487, 5.78, 9.305], [12.978, 4.643, 7.816], [1.856, 2.142, 13.839], [12.435, 0.38, 9.333], [12.63, 11.352, 2.329], [5.985, 4.283, 0.846], [2.215, 8.15, 10.791], [1.329, 1.179, 7.196], [12.129, 3.714, 5.324], [3.185, 8.95, 6.641], [7.076, 5.174, 8.462], [13.702, 8.84, 13.865], [4.415, 12.747, 5.167], [12.631, 0.986, 1.465], [9.946, 6.16, 13.563], [3.325, 13.453, 11.83], [1.181, 3.974, 10.148], [3.34, 3.309, 11.841], [9.621, 6.045, 5.89], [7.391, 6.322, 12.411], [7.331, 8.937, 6.864], [4.318, 14.113, 1.589], [5.86, 8.397, 4.621], [12.582, 0.957, 5.478], [5.59, 9.921, 10.603], [12.209, 7.851, 4.84], [13.871, 5.092, 12.059], [8.752, 1.966, 7.427], [5.464, 0.071, 13.235], [11.865, 10.81, 10.747], [8.711, 12.34, 8.023], [7.124, 8.764, 0.796], [7.217, 3.942, 10.997], [3.919, 1.591, 8.298], [10.683, 3.636, 12.816]]}}, "run_times": ["a learned potential's quench at 0.5 K/ps in LAMMPS, 4 melts to a run, 4 runs (399 to 401 atoms): 4,698 to 5,566 s each on 4 vCPUs (AMD EPYC, Intel Xeon).", "a learned potential's quench of 6 small cells in LAMMPS (79 atoms): 200 s on 4 vCPUs (AMD EPYC).", "r²SCAN-D3 relaxation, 6 runs (79 to 82 atoms): 221 to 1,211 s each on 16 vCPUs (AMD EPYC, Intel Xeon).", "r²SCAN-D3 single point, 6 runs (79 to 82 atoms): 11 to 39 s each on 16 vCPUs (AMD EPYC, Intel Xeon).", "HSE06 single point, 6 runs (79 to 82 atoms): 28 to 129 s each on 16 vCPUs (AMD EPYC, Intel Xeon)."]}